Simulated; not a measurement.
{"title": "Diffusion of K through Ta₄N₅, as an interstitial", "series": ["Guests in Ta₄N₅, between the sites", "K in conducting nitrides, between the sites"], "method": "Plane-wave PAW DFT in our DFT code, in a neutral periodic cell of the ideal crystal, of fixed size, at 0 K, with no zero-point energy or spin–orbit coupling. The learned potentials PET-MAD-S 1.6 and PET-OMat-S 1.0 proposed starting structures, and give none of the values. r²SCAN relaxed them with quicker settings: a 2×2×2 k-mesh, a smearing of 0.2 eV, coarser grids, larger cores for a host's late metals, and plane waves that fade out around 390 eV. r²SCAN's energies are single points at those structures, on a 5×5×5 mesh (interpolated from a coarser one) with that cutoff at 510 eV and a search for lower electronic and magnetic states, and are extrapolated from a smearing of 0.1 eV to none. PBEsol, RPBE and optB86b-vdW gave single points on the coarse mesh, with spin only where r²SCAN has moments and with those structures stretched to each one's own lattice, and take r²SCAN's correction for the mesh. Tantalum has 13 valence electrons.", "search": "As the barrier was high, each potential first led a narrow search of its own. Since a low form had been set aside, a wider search let a displaced atom go about 6.2 Å from the guest, in place of 4.7. That one isn't kept. In the one that is, the potential found 24 forms and tried 72 paths between them. Over all the searches, r²SCAN made 62 relaxations, screened the saddles that could matter by single points, and made 30 climbing-image elastic bands, from bent starts. No saddle's vibrations were calculated. The search lets the guest push out a host atom that stays near, but adds no other defect to the ideal crystal. This is diffusion through the perfect lattice, while in a real film grain boundaries are often much faster.", "definitions": "The migration barrier is the highest saddle of the lowest path found on which the guest can travel without end, over the defect's lowest form. The highest saddle over the guest's own element is the solution energy plus the barrier. The guest comes from body-centred cubic K. A relaxation volume is by how much the defect would swell the crystal at a fixed shape (which the bulk modulus also assumes), and directions are on the conventional cell's three axes.", "known_errors": "Interstitials' barriers in compounds haven't been checked against measurements. In tests, a final mesh 1.6 times as dense moved 9 barriers by 0.01 eV on average (0.4% of their size, and 0.03 eV at most), and 21 vacancies' formation energies by 0.03 eV on average (1.4% of their size, and 0.13 eV at most). Cells of twice the size moved 14 barriers by 0.09 eV on average (3.0% of their size, and 0.39 eV at most), and 12 vacancies' formation energies by 0.07 eV on average (2.3% of their size, and 0.29 eV at most). VASP in our DFT code's place moved 7 barriers by 0.01 eV on average (0.3% of their size, and 0.02 eV at most), and 4 vacancies' formation energies by 0.01 eV on average (0.3% of their size, and 0.02 eV at most). The search can miss a lower path or form. Of 53 routes that a test searched again, twice as hard and with other potentials, 4 ended with a saddle or a resting form over 0.1 eV lower, and 2 with one that much higher, by up to 23% of the barrier. ", "host": {"name": "Ta₄N₅", "structure": "rock salt with ordered vacancies on a fifth of the metal sites", "space_group": "I4/m (87)", "r²SCAN lattice constants, Å": [6.864, 6.864, 4.267], "r²SCAN bulk modulus, GPa": 311, "supercell": "135 sites, at least 12.6 Å from their images", "formation energy, eV per atom": {"r²SCAN": -1.26, "PBEsol": -1.26, "RPBE": -0.89, "optB86b-vdW": -1.26}, "r²SCAN mean Bader charges, e": {"Ta": 2.19, "N": -1.75}, "r²SCAN chemical potentials, in eV from the pure elements'": {"Ta-rich": {"Ta": 0.0, "N": -2.27}, "N-rich (where Ta vacancies cost nothing)": {"Ta": -1.96, "N": -0.7}}}, "values": {"migration barrier, eV": {"r²SCAN": 5.33, "PBEsol": 5.63, "RPBE": 5.01, "optB86b-vdW": 5.44}, "solution energy, eV": {"r²SCAN": 4.19, "PBEsol": 4.01, "RPBE": 4.66, "optB86b-vdW": 3.82}, "highest saddle over the guest's own element, eV": {"r²SCAN": 9.52, "PBEsol": 9.64, "RPBE": 9.66, "optB86b-vdW": 9.26}, "directions": "That barrier is for travel in all three dimensions.", "agreement": "r²SCAN, PBEsol, RPBE and optB86b-vdW put the migration barrier from 5.01 to 5.63 eV, a spread of 12% of r²SCAN's value."}, "rates": {"about": "Each is log₁₀ of a rate in s⁻¹, as ν exp(−E/kT) with that functional's energy. ν is 4.1 THz, the frequency in a sine-shaped well of the limiting hop's r²SCAN height, length and mass. That leaves out the entropy and the number of equivalent hops, which can add two or more decades, and an error of 0.1 eV is 0.75 decades at 400 °C.", "one interstitial's passages over the highest saddle": {"100 °C": {"r²SCAN": -59.4, "PBEsol": -63.4, "RPBE": -55.0, "optB86b-vdW": -60.8}, "400 °C": {"r²SCAN": -27.3, "PBEsol": -29.5, "RPBE": -24.9, "optB86b-vdW": -28.1}, "800 °C": {"r²SCAN": -12.4, "PBEsol": -13.8, "RPBE": -10.9, "optB86b-vdW": -12.9}}}, "the lowest form, in r²SCAN": {"form": "The guest lies off the sites, 2.13 Å from the nearest.", "guest's nearest atoms' distances, Å": {"N": [2.34, 2.34, 2.34, 2.34, 2.35, 2.35]}, "guest's Bader charge, e": 0.58, "guest's Bader volume, Å³": 11.1, "guest's moment, μB": 0.0, "relaxation volume, Å³": 12.7, "atoms around the guest (x y z from it, Å)": "N -2.24 0.69 -0.01; N -0.69 -2.24 0.01; N 0.69 2.24 0.01; N 2.24 -0.69 -0.01; N 0.00 0.00 -2.35; N 0.00 0.00 2.35; Ta 1.96 -0.75 2.23; Ta 0.75 1.96 -2.23; Ta -0.75 -1.96 -2.23; Ta -1.96 0.75 2.23; Ta -0.75 -1.97 2.24; Ta -1.97 0.75 -2.24; Ta 1.97 -0.75 -2.24; Ta 0.75 1.97 2.24; Ta 1.53 -2.79 0.01; Ta 2.79 1.53 -0.01; Ta -1.53 2.79 0.01; Ta -2.79 -1.53 -0.01"}, "the highest saddle, in r²SCAN": {"on a hop in which": "an atom of Ta moves 2.86 Å", "that atom's nearest atoms' distances, Å": {"N": [1.91, 1.96, 2.05, 2.12]}, "guest's nearest atoms' distances, Å": {"N": [2.3, 2.35, 2.36, 2.4, 2.42, 2.42], "Ta": [2.9]}, "guest's Bader charge, e": 0.6, "guest's Bader volume, Å³": 11.5, "guest's moment, μB": 0.0, "relaxation volume, Å³": 22.4, "atoms around the guest (x y z from it, Å)": "N 0.96 2.09 -0.03; N 0.22 -0.16 2.33; N 0.08 -0.08 -2.36; N -0.60 -2.33 -0.04; N -2.29 0.78 0.05; N 2.28 -0.82 -0.04; Ta -1.73 0.36 2.29; Ta -1.88 0.66 -2.24; Ta 0.82 1.88 -2.23; Ta -0.68 -2.04 -2.24; Ta 0.96 1.97 2.20; Ta -2.68 -1.58 -0.03; Ta -0.69 -2.13 2.17; Ta 2.01 -0.88 -2.26; Ta 2.09 -0.94 2.19; Ta 2.97 1.43 -0.09; Ta 1.61 -2.91 -0.07"}, "path": {"about": "Energies here are r²SCAN's with the quicker settings, over form A, which is the lowest with the final ones. These hops can be repeated without end, and each round advances the guest by 4.85 Å along [1 -1 0] on average.", "forms": {"A": {"energy, eV": 0.0, "form": "The guest lies off the sites, 2.13 Å from the nearest."}, "B": {"energy, eV": 1.56, "form": "The guest lies off the sites, 2.12 Å from the nearest. Empty or shared site: Ta (3.0 Å from the guest). An atom of Ta (5.1 Å from the guest) lies off the sites, 2.06 Å from an atom of N."}, "C": {"energy, eV": 0.93, "form": "The guest is on a site of Ta, 0.08 Å from its centre. An atom of Ta (3.2 Å from the guest) lies off the sites, 2.17 Å from an atom of N."}, "D": {"energy, eV": 1.12, "form": "The guest lies off the sites, 2.01 Å from the nearest. Empty or shared site: Ta (2.8 Å from the guest). An atom of Ta (4.3 Å from the guest) lies off the sites, 2.05 Å from an atom of N."}}, "hops": [{"from": "A", "to": "B", "in which": "an atom of Ta moves 2.86 Å", "top, eV": 5.13}, {"from": "B", "to": "C", "in which": "the guest moves 3.0 Å", "top, eV": 4.02}, {"from": "C", "to": "D", "in which": "the guest moves 2.77 Å", "top, eV": 3.04}, {"from": "D", "to": "A", "in which": "an atom of Ta moves 2.92 Å", "top, eV": 4.84}]}, "run_times": ["r²SCAN relaxation of the perfect supercell, in our DFT code (135 atoms): 188 s on 16 vCPUs (AMD EPYC).", "r²SCAN single points at the full cutoff, on the fine mesh with a search for lower electronic states, and on the coarse mesh, in our DFT code (135 atoms): 647 s on 16 vCPUs (AMD EPYC).", "single points in PBEsol, RPBE, optB86b-vdW, in our DFT code (135 atoms): 196 s on 8 vCPUs (AMD EPYC).", "relaxations of a reference crystal or molecule in each functional, in our DFT code, 8 runs (1 to 9 atoms): 5 to 170 s each on 8 vCPUs (AMD EPYC).", "a search for forms and paths with the learned potential PET-MAD-S 1.6, which only proposes structures, 2 runs (136 atoms): 3,152 to 3,490 s each on 8 vCPUs (AMD EPYC, Intel Xeon).", "a stretch of the search for the lowest path, which is many r²SCAN relaxations and elastic bands, in our DFT code, 3 runs (136 atoms): 294 to 336 s each on one H100.", "a search for forms and paths with the learned potential PET-OMat-S 1.0, which only proposes structures (136 atoms): 1,664 s on 8 vCPUs (Intel Xeon).", "r²SCAN single points at the full cutoff, on the fine mesh with a search for lower electronic states, and on the coarse mesh, in our DFT code, 3 runs (136 atoms): 39 to 54 s each on one H100.", "single points in PBEsol, RPBE, optB86b-vdW, in our DFT code (136 atoms): 20 s on one H100."]}